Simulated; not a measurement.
{"material": "Fm-3m TiN(100) on I4₁/a ZrGeO₄(001)", "family": "metals on semiconductors and insulators", "design": {"substrate": "ZrGeO4", "film": "TiN", "fit": 1}, "method": "One abrupt interface between two stoichiometric slabs in vacuum, at 0 K, with the film strained to the substrate. Indices are on the axes of each space group's standard setting. Each crystal was relaxed beforehand in r²SCAN+rVV10 in VASP. The learned potential PET-MAD ranked its faces and endings, and with D3 chose the arrangement, and but for magnetic metals and some other magnets set the film's thinning and inner displacements and each slab's far face, which DFT holds as they are. r²SCAN+rVV10 in our DFT code (PAW, 480 eV, dipole correction) relaxed up to 6 Å on each side of the interface, and the same atoms of each slab alone, for up to three pairs of endings. The values are those of the pair with the highest work of separation less the cost of its two cuts, which is the potential's less what the bare slabs gain in DFT. Band edges are those of the unstrained bulk crystals in HSE06, plus any spin–orbit shift from r²SCAN in VASP, lined up by the atoms' potentials in each slab's middle, and followed to the interface along any field there.", "check_against_measurements": {"summary": "The barriers were compared with published measurements on 249 pairs, whatever face was measured and with a pair's two barriers related by its measured gap, and were 0.45 eV off for electrons and 0.53 for holes (root mean square), with the largest misses on wide gaps. Their differences between two substrates under one metal beat predicting none, though for electrons only narrowly without the gaps of over 5 eV, but those between two metals on one substrate didn't: they were 0.44 eV off against 0.38, though 70% of those measured at 0.2 eV or more had the right sign. The works were compared with those of 62 pairs, mostly from liquid drops on ceramics or glass and then raised by 28% (the median by which the solid metals' calculated surface energies exceed their liquids' measured surface tensions), and were 0.76 J/m² too high on average, most of all on nitrides, SiC and diamond, and their differences were worse than predicting none (1.04 against 0.54 J/m²). The dipole is unchecked. Where two metals' barriers were calculated to differ by 0.65 eV or more, the measured difference was typically a third of that, so a ranking of metals is the calculation's, and may not hold in real contacts. The 25 electron barriers that were calculated at 0.6 eV or less, with 1.5 eV or more for holes, were 0.5 eV too low on average. About a fifth of the library was added after this comparison: most of its magnets, ordered alloys and semimetals, every crystal of over 24 atoms, and those with Pr, Nd or a noble gas. Eleven electron barriers with those metals, seven of them Cr's, were then 0.77 eV off, or 0.43 without Cr on BN, which was 2.2 eV too low. Three more were stopped unfinished.", "properties": {"electron barrier": {"bar": "missed, with an error in a change of substrate of 0.63 eV, against a bar of 0.40 and 1.31 for predicting no change", "least_change_taken_as_resolved": "0.65 eV"}, "hole barrier": {"bar": "missed, with an error in a change of substrate of 0.80 eV, against a bar of 0.40 and 1.71 for predicting no change", "least_change_taken_as_resolved": "0.8 eV"}}, "failed": {"a barrier's change between two metals on one substrate": "an error of 0.44 eV, against a bar of 0.40 and 0.38 for predicting no change", "work of separation": "an error in a change of 1.04 J/m², against a bar of 0.45 and 0.54 for predicting no change"}}, "known_limit": "Against measurements of liquid metals on crystals with a gap, this method's works of separation did worse than predicting no change. They are those of ideal, clean faces, and can be many times the measured ones, above all on diamond, SiC and nitrides. Our DFT code often warns that a k-mesh, which is shifted off Γ, lacks the crystal's symmetry. For 107 bulk crystals with that warning, the HSE06 gaps were within 0.1 eV of VASP's. Its effect on the slabs is untested.", "warnings": ["Nothing tests how far the two crystals would react in time, or whether this interface could be grown. Other faces, endings or oxygen contents can give very different values."], "caution": "Some of these results are doubtful; see the notes after them.", "substrate": {"formula": "ZrGeO4", "space_group": "I4_1/a", "lattice_lengths_A": [4.869, 4.869, 10.553], "face": "(001)", "cells_in_the_ending": 1, "outer_planes_before_relaxing": "O₂, ZrGe at 0.9 Å, O₂ at 1.7 Å, O₂ at 2.6 Å", "on_the_relaxed_bare_face": "each element's outermost atom lies at a depth of 0.0 Å for O, 0.7 Å for Ge and 1.0 Å for Zr", "hse06_gap_eV": 5.82, "r2scan_rvv10_gap_without_spin_orbit_coupling_eV": 4.63, "spin_orbit_coupling_included": true, "bare_ionisation_energy_eV": 8.82, "bare_electron_affinity_eV": 3.0}, "film": {"formula": "TiN", "space_group": "Fm-3m", "lattice_lengths_A": [4.233, 4.233, 4.233], "face": "(100)", "cells_in_the_ending": 1, "outer_planes_before_relaxing": "TiN, TiN at 2.1 Å", "on_the_relaxed_bare_face": "each element's outermost atom lies at a depth of 0.0 Å for N and 0.1 Å for Ti", "note": "The lattice lengths are the unstrained crystal's, and the bare levels the strained film's.", "bare_work_function_eV": 2.92}, "fit": "5 cells of TiN(100) on 2 of ZrGeO₄(001), with [031] along [110], in 47.4 Å² and 144 atoms; the film is strained by +2.9% and +2.9% in the plane and −0.9% along its normal", "values": {"electron_barrier_eV": 0.84, "hole_barrier_eV": 4.98, "work_of_separation_J_per_m2": 1.29, "shortest_distance_across_A": 1.94, "interface_dipole_eV": -0.91}, "standard_errors": {}, "definitions": {"electron_barrier_eV": "The substrate's conduction edge less the Fermi level.", "hole_barrier_eV": "The Fermi level less the substrate's valence edge.", "work_of_separation_J_per_m2": "The energy to part the interface into two relaxed slabs, with the film still strained.", "shortest_distance_across_A": "The shortest distance between an atom of the substrate and one of the film.", "interface_dipole_eV": "How far joining raises the film's levels against the substrate's, from where a common vacuum level puts them."}, "search": ["the learned potential PET-MAD, with D3's dispersion, relaxed 32 placings, and has a work of separation of 1.60 J/m² for this one", "ZrGeO₄ ends, before relaxing and in one cell of its face, in O₂, ZrGe at 0.9 Å, O₂ at 1.7 Å, O₂ at 2.6 Å", "TiN ends, before relaxing and in one cell of its face, in TiN, TiN at 2.1 Å"], "other_endings": [], "bonding": "shortest distance across 1.94 Å (N–Ge, the film's atom first); contacts within 1.17 times their covalent radii and 0.7 Å of both atoms' shortest: N–Ge 2.1 per nm² at 1.94 Å, Ti–O 10.5 per nm² at 1.98–2.37 Å, N–Zr 2.1 per nm² at 2.23 Å", "structure": {"cell_A": [[4.869, 4.869, 0.0], [-4.869, 4.869, 0.0], [0.0, 0.0, 43.2]], "symbols": "O O Zr Ge O O O O Zr Ge O O O O Zr Ge O O O O Zr Ge O O O O Zr Ge O O O O Zr Ge O O O O Zr Ge O O O O Zr Ge O O O O Zr Ge O O O O Zr Ge O O O O Zr Ge O O O O Zr Ge O O O O Zr Ge O O O O Zr Ge O O Ti N Ti N Ti N Ti N Ti N Ti N Ti N Ti N Ti N Ti N Ti N Ti N Ti N Ti N Ti N Ti N Ti N Ti N Ti N Ti N Ti N Ti N Ti N Ti N Ti N Ti N Ti N Ti N Ti N Ti N", "substrate_atoms": 84, "positions_from_the_learned_potential_A": [[-1.05, 8.5, 6.6], [1.04, 1.23, 6.6], [2.43, 2.43, 7.56], [-0.0, 9.74, 7.34], [-1.25, 5.75, 8.27], [1.25, 3.98, 8.27], [1.32, 1.59, 9.3], [-1.32, 8.14, 9.3], [2.43, 4.87, 10.12], [-0.0, 7.3, 10.13], [0.84, 3.74, 10.98], [-0.84, 6.0, 10.98], [-3.27, 6.01, 11.9], [3.27, 3.73, 11.9], [0.0, 0.0, 12.77], [2.43, 2.43, 12.77], [1.14, 3.27, 13.64], [-1.14, 6.46, 13.64], [3.73, 4.03, 14.54], [-3.73, 5.71, 14.54], [-0.0, 2.43, 15.41], [-2.43, 4.87, 15.41], [-1.59, 6.17, 16.27], [1.59, 3.57, 16.27], [-0.84, 8.44, 17.18], [0.84, 1.3, 17.18], [2.43, 2.43, 18.04], [0.0, 0.0, 18.04], [-1.3, 5.71, 18.91], [1.3, 4.03, 18.91], [1.3, 1.63, 19.86], [-1.28, 8.14, 19.75], [2.49, 4.8, 20.58], [0.04, 7.41, 20.66], [0.82, 3.82, 21.62], [-0.85, 6.23, 21.68], [-3.3, 6.07, 22.42], [3.34, 3.81, 22.33], [-0.18, 0.34, 23.15], [-1.92, 6.99, 23.09], [2.05, 3.15, 24.25], [-1.15, 5.76, 24.18], [-1.05, 3.63, 6.6], [1.04, 6.1, 6.6], [2.43, 7.3, 7.56], [-0.0, 4.87, 7.34], [3.62, 5.75, 8.27], [-3.62, 3.98, 8.27], [1.32, 6.46, 9.3], [-1.32, 3.28, 9.3], [-2.43, 4.87, 10.12], [-0.0, 2.43, 10.13], [0.84, 8.61, 10.98], [-0.84, 1.13, 10.98], [1.59, 6.01, 11.9], [-1.59, 3.73, 11.9], [0.0, 4.87, 12.77], [2.43, 7.3, 12.77], [1.14, 8.14, 13.64], [-1.14, 1.59, 13.64], [-1.14, 4.03, 14.54], [1.14, 5.71, 14.54], [-0.0, 7.3, 15.41], [2.43, 4.87, 15.41], [3.27, 6.17, 16.27], [-3.27, 3.57, 16.27], [-0.84, 3.57, 17.18], [0.84, 6.17, 17.18], [-2.43, 2.43, 18.04], [0.0, 4.87, 18.04], [3.57, 5.71, 18.91], [-3.57, 4.03, 18.91], [1.32, 6.45, 19.97], [-1.29, 3.33, 19.84], [-2.43, 4.88, 20.71], [0.01, 2.51, 20.67], [0.83, 8.71, 21.51], [-0.99, 1.27, 21.48], [1.7, 6.06, 23.9], [-1.66, 3.78, 22.64], [0.28, 4.31, 23.66], [-2.48, 2.87, 23.97], [0.8, 8.7, 24.18], [-0.52, 2.21, 24.12], [-0.41, 7.09, 36.44], [1.53, 6.12, 36.6], [1.53, 6.12, 34.47], [-0.41, 7.09, 34.49], [-0.41, 7.09, 32.41], [1.53, 6.12, 32.38], [1.54, 6.11, 30.28], [-0.41, 7.09, 30.34], [-0.4, 7.09, 28.27], [1.54, 6.11, 28.2], [1.56, 6.05, 26.18], [-0.42, 7.13, 26.24], [3.48, 5.14, 36.44], [0.56, 9.04, 36.6], [0.56, 9.04, 34.47], [3.48, 5.14, 34.49], [3.48, 5.14, 32.41], [0.56, 9.04, 32.38], [0.56, 9.04, 30.3], [3.48, 5.14, 30.32], [3.49, 5.15, 28.22], [0.57, 9.02, 28.22], [0.52, 8.98, 26.2], [3.52, 5.1, 26.08], [-3.34, 6.12, 36.44], [-1.39, 5.15, 36.6], [-1.39, 5.14, 34.47], [-3.34, 6.12, 34.49], [-3.33, 6.11, 32.41], [-1.39, 5.14, 32.38], [-1.39, 5.13, 30.29], [-3.34, 6.12, 30.33], [-3.35, 6.1, 28.24], [-1.4, 5.15, 28.2], [-1.42, 5.33, 26.17], [-3.35, 6.09, 26.17], [0.56, 4.17, 36.44], [2.51, 3.2, 36.6], [2.51, 3.2, 34.47], [0.56, 4.17, 34.49], [0.56, 4.17, 32.41], [2.51, 3.2, 32.38], [2.5, 3.2, 30.3], [0.56, 4.17, 30.3], [0.52, 4.18, 28.18], [2.49, 3.2, 28.22], [2.5, 3.22, 26.17], [0.49, 4.23, 26.01], [-2.36, 3.2, 36.44], [-0.41, 2.22, 36.6], [-0.41, 2.22, 34.47], [-2.36, 3.2, 34.49], [-2.36, 3.19, 32.41], [-0.41, 2.22, 32.38], [-0.42, 2.22, 30.28], [-2.36, 3.19, 30.3], [-2.34, 3.18, 28.2], [-0.41, 2.22, 28.2], [-0.35, 2.13, 26.16], [-2.33, 3.15, 25.93]], "relaxed_positions_A": [[-1.05, 8.5, 6.6], [1.04, 1.23, 6.6], [2.43, 2.43, 7.56], [-0.0, 9.74, 7.34], [-1.25, 5.75, 8.27], [1.25, 3.98, 8.27], [1.32, 1.59, 9.3], [-1.32, 8.14, 9.3], [2.43, 4.87, 10.12], [-0.0, 7.3, 10.13], [0.84, 3.74, 10.98], [-0.84, 6.0, 10.98], [-3.27, 6.01, 11.9], [3.27, 3.73, 11.9], [0.0, 0.0, 12.77], [2.43, 2.43, 12.77], [1.14, 3.27, 13.64], [-1.14, 6.46, 13.64], [3.73, 4.03, 14.54], [-3.73, 5.71, 14.54], [0.0, 2.43, 15.41], [-2.43, 4.87, 15.41], [-1.59, 6.17, 16.27], [1.59, 3.57, 16.27], [-0.84, 8.44, 17.18], [0.84, 1.3, 17.18], [2.43, 2.43, 18.04], [0.0, 0.0, 18.04], [-1.3, 5.71, 18.91], [1.3, 4.03, 18.91], [1.3, 1.63, 19.85], [-1.27, 8.16, 19.72], [2.48, 4.79, 20.62], [0.02, 7.4, 20.66], [0.82, 3.83, 21.62], [-0.89, 6.24, 21.64], [-3.33, 6.08, 22.42], [3.34, 3.8, 22.29], [-0.23, 0.36, 23.21], [-1.93, 6.99, 23.1], [2.1, 3.17, 24.25], [-1.11, 5.8, 24.16], [-1.05, 3.63, 6.6], [1.04, 6.1, 6.6], [2.43, 7.3, 7.56], [-0.0, 4.87, 7.34], [3.62, 5.75, 8.27], [-3.62, 3.98, 8.27], [1.32, 6.46, 9.3], [-1.32, 3.28, 9.3], [-2.43, 4.87, 10.12], [-0.0, 2.43, 10.13], [0.84, 8.61, 10.98], [-0.84, 1.13, 10.98], [1.59, 6.01, 11.9], [-1.59, 3.73, 11.9], [0.0, 4.87, 12.77], [2.43, 7.3, 12.77], [1.14, 8.14, 13.64], [-1.14, 1.59, 13.64], [-1.14, 4.03, 14.54], [1.14, 5.71, 14.54], [0.0, 7.3, 15.41], [2.43, 4.87, 15.41], [3.27, 6.17, 16.27], [-3.27, 3.57, 16.27], [-0.84, 3.57, 17.18], [0.84, 6.17, 17.18], [-2.43, 2.43, 18.04], [0.0, 4.87, 18.04], [3.57, 5.71, 18.91], [-3.57, 4.03, 18.91], [1.31, 6.45, 19.92], [-1.27, 3.33, 19.82], [-2.43, 4.85, 20.77], [0.02, 2.51, 20.71], [0.83, 8.7, 21.49], [-0.99, 1.27, 21.48], [1.75, 6.06, 23.82], [-1.68, 3.8, 22.64], [0.32, 4.31, 23.77], [-2.5, 2.89, 23.99], [0.77, 8.7, 24.15], [-0.51, 2.24, 24.12], [-0.42, 7.1, 36.45], [1.53, 6.13, 36.6], [1.53, 6.13, 34.47], [-0.42, 7.1, 34.49], [-0.41, 7.1, 32.41], [1.53, 6.13, 32.39], [1.54, 6.12, 30.28], [-0.41, 7.1, 30.35], [-0.44, 7.11, 28.28], [1.55, 6.13, 28.2], [1.59, 6.05, 26.19], [-0.42, 7.14, 26.25], [3.48, 5.16, 36.45], [0.56, 9.05, 36.6], [0.56, 9.05, 34.47], [3.48, 5.16, 34.49], [3.48, 5.15, 32.41], [0.56, 9.05, 32.39], [0.55, 9.03, 30.31], [3.48, 5.16, 30.33], [3.52, 5.14, 28.24], [0.58, 9.04, 28.23], [0.47, 8.97, 26.2], [3.51, 5.14, 26.08], [-3.34, 6.13, 36.45], [-1.39, 5.16, 36.6], [-1.39, 5.15, 34.47], [-3.34, 6.13, 34.49], [-3.34, 6.13, 32.41], [-1.39, 5.16, 32.39], [-1.39, 5.17, 30.29], [-3.34, 6.12, 30.33], [-3.34, 6.13, 28.25], [-1.39, 5.16, 28.21], [-1.45, 5.39, 26.18], [-3.34, 6.11, 26.16], [0.56, 4.18, 36.45], [2.51, 3.21, 36.6], [2.51, 3.21, 34.47], [0.56, 4.18, 34.49], [0.56, 4.18, 32.41], [2.51, 3.21, 32.39], [2.5, 3.22, 30.31], [0.55, 4.18, 30.31], [0.54, 4.19, 28.18], [2.49, 3.22, 28.23], [2.53, 3.25, 26.18], [0.48, 4.25, 26.0], [-2.36, 3.21, 36.45], [-0.42, 2.24, 36.6], [-0.42, 2.23, 34.47], [-2.36, 3.21, 34.49], [-2.36, 3.21, 32.41], [-0.42, 2.24, 32.39], [-0.4, 2.23, 30.29], [-2.36, 3.2, 30.29], [-2.35, 3.21, 28.23], [-0.42, 2.24, 28.2], [-0.31, 2.11, 26.17], [-2.34, 3.15, 25.91]], "largest_force_eV_per_A": 0.021}, "notes_on_the_results": {"warnings": ["The joined cell has rearranged, moving an atom of O in ZrGeO₄ by 1.4 Å, and another search could end elsewhere."]}, "run_times": ["structure search with the learned potential PET-MAD and D3 (144 atoms): 371 s on 16 vCPUs (AMD EPYC).", "r²SCAN+rVV10 potentials and edges of a bulk crystal in our DFT code (12 atoms): 6 s on 16 vCPUs (AMD EPYC).", "HSE06 band edges of a bulk crystal in our DFT code (12 atoms): 14 s on 16 vCPUs (AMD EPYC).", "r²SCAN+rVV10 relaxation of a slab in our DFT code, 3 runs (60 to 144 atoms): 32 to 284 s each on 16 vCPUs (AMD EPYC).", "r²SCAN+rVV10 single point of a slab in our DFT code (144 atoms): 137 s on 60 vCPUs (AMD EPYC).", "r²SCAN+rVV10 single point of a slab in our DFT code, 2 runs (60 to 84 atoms): 50 to 84 s each on 16 vCPUs (AMD EPYC)."]}